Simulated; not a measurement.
{"material": "Fddd TiGe₂(111) on Cmcm SnSe(111)", "family": "metals on semiconductors and insulators", "design": {"substrate": "SnSe Cmcm", "film": "TiGe2", "fit": 1}, "method": "One abrupt interface between two stoichiometric slabs in vacuum, at 0 K, with the film strained to the substrate. Indices are on the axes of each space group's standard setting. Each crystal was relaxed beforehand in r²SCAN+rVV10 in VASP. The learned potential PET-MAD ranked its faces and endings, and with D3 chose the arrangement, and but for magnetic metals and some other magnets set the film's thinning and inner displacements and each slab's far face, which DFT holds as they are. r²SCAN+rVV10 in our DFT code (PAW, 480 eV, dipole correction) relaxed up to 6 Å on each side of the interface, and the same atoms of each slab alone, for up to three pairs of endings. The values are those of the pair with the highest work of separation less the cost of its two cuts, which is the potential's less what the bare slabs gain in DFT. Band edges are those of the unstrained bulk crystals in HSE06, plus any spin–orbit shift from r²SCAN in VASP, lined up by the atoms' potentials in each slab's middle, and followed to the interface along any field there.", "check_against_measurements": {"summary": "The barriers were compared with published measurements on 249 pairs, whatever face was measured and with a pair's two barriers related by its measured gap, and were 0.45 eV off for electrons and 0.53 for holes (root mean square), with the largest misses on wide gaps. Their differences between two substrates under one metal beat predicting none, though for electrons only narrowly without the gaps of over 5 eV, but those between two metals on one substrate didn't: they were 0.44 eV off against 0.38, though 70% of those measured at 0.2 eV or more had the right sign. The works were compared with those of 62 pairs, mostly from liquid drops on ceramics or glass and then raised by 28% (the median by which the solid metals' calculated surface energies exceed their liquids' measured surface tensions), and were 0.76 J/m² too high on average, most of all on nitrides, SiC and diamond, and their differences were worse than predicting none (1.04 against 0.54 J/m²). The dipole is unchecked. Where two metals' barriers were calculated to differ by 0.65 eV or more, the measured difference was typically a third of that, so a ranking of metals is the calculation's, and may not hold in real contacts. The 25 electron barriers that were calculated at 0.6 eV or less, with 1.5 eV or more for holes, were 0.5 eV too low on average. About a fifth of the library was added after this comparison: most of its magnets, ordered alloys and semimetals, every crystal of over 24 atoms, and those with Pr, Nd or a noble gas. Eleven electron barriers with those metals, seven of them Cr's, were then 0.77 eV off, or 0.43 without Cr on BN, which was 2.2 eV too low. Three more were stopped unfinished.", "properties": {"electron barrier": {"bar": "missed, with an error in a change of substrate of 0.63 eV, against a bar of 0.40 and 1.31 for predicting no change", "least_change_taken_as_resolved": "0.65 eV"}, "hole barrier": {"bar": "missed, with an error in a change of substrate of 0.80 eV, against a bar of 0.40 and 1.71 for predicting no change", "least_change_taken_as_resolved": "0.8 eV"}}, "failed": {"a barrier's change between two metals on one substrate": "an error of 0.44 eV, against a bar of 0.40 and 0.38 for predicting no change", "work of separation": "an error in a change of 1.04 J/m², against a bar of 0.45 and 0.54 for predicting no change"}}, "known_limit": "Against measurements of liquid metals on crystals with a gap, this method's works of separation did worse than predicting no change. They are those of ideal, clean faces, and can be many times the measured ones, above all on diamond, SiC and nitrides. Our DFT code often warns that a k-mesh, which is shifted off Γ, lacks the crystal's symmetry. For 107 bulk crystals with that warning, the HSE06 gaps were within 0.1 eV of VASP's. Its effect on the slabs is untested.", "warnings": ["Nothing tests how far the two crystals would react in time, or whether this interface could be grown. Other faces, endings or oxygen contents can give very different values."], "caution": "Some of these results are doubtful; see the notes after them.", "substrate": {"formula": "SnSe", "space_group": "Cmcm", "lattice_lengths_A": [4.255, 11.738, 4.228], "face": "(111)", "cells_in_the_ending": 1, "outer_planes_before_relaxing": "SnSe, SnSe at 0.7 Å, SnSe at 2.9 Å", "on_the_relaxed_bare_face": "each element's outermost atom lies at a depth of 0.0 Å for Se and 0.1 Å for Sn", "hse06_gap_eV": 0.49, "r2scan_rvv10_gap_without_spin_orbit_coupling_eV": 0.32, "spin_orbit_coupling_included": true, "bare_ionisation_energy_eV": 4.61, "bare_electron_affinity_eV": 4.12}, "film": {"formula": "TiGe2", "space_group": "Fddd", "lattice_lengths_A": [5.016, 8.589, 8.74], "face": "(111)", "cells_in_the_ending": 1, "outer_planes_before_relaxing": "Ge, Ge at 1.0 Å, Ti at 1.3 Å, Ti at 2.3 Å", "on_the_relaxed_bare_face": "each element's outermost atom lies at a depth of 0.0 Å for Ge and 1.1 Å for Ti", "note": "The lattice lengths are the unstrained crystal's, and the bare levels the strained film's.", "bare_work_function_eV": 4.45}, "fit": "3 cells of TiGe₂(111) on 2 of SnSe(111), with [01-1] along [1-10], in 72.7 Å² and 118 atoms; the film is strained by +1.9% and −2.0% in the plane and +0.1% along its normal", "values": {"electron_barrier_eV": 0.08, "hole_barrier_eV": 0.4, "work_of_separation_J_per_m2": 0.74, "shortest_distance_across_A": 2.53, "interface_dipole_eV": 0.24}, "standard_errors": {"electron_barrier_eV": 0.2, "hole_barrier_eV": 0.2, "interface_dipole_eV": 0.2}, "definitions": {"electron_barrier_eV": "The substrate's conduction edge less the Fermi level.", "hole_barrier_eV": "The Fermi level less the substrate's valence edge.", "work_of_separation_J_per_m2": "The energy to part the interface into two relaxed slabs, with the film still strained.", "shortest_distance_across_A": "The shortest distance between an atom of the substrate and one of the film.", "interface_dipole_eV": "How far joining raises the film's levels against the substrate's, from where a common vacuum level puts them.", "standard_errors": "Rough allowances for tied endings, a field in a slab, charge in r²SCAN's bands or a semimetal's gap on the k-mesh. They aren't statistical, and leave out the method's own error."}, "search": ["the learned potential PET-MAD, with D3's dispersion, relaxed 32 placings, and has a work of separation of 0.78 J/m² for this one", "SnSe ends, before relaxing and in one cell of its face, in SnSe, SnSe at 0.7 Å, SnSe at 2.9 Å", "TiGe₂ ends, before relaxing and in one cell of its face, in Ge, Ge at 1.0 Å, Ti at 1.3 Å, Ti at 2.3 Å"], "other_endings": [], "bonding": "shortest distance across 2.53 Å (Ge–Se, the film's atom first); contacts within 1.17 times their covalent radii and 0.7 Å of both atoms' shortest: Ge–Se 5.5 per nm² at 2.53–2.69 Å, Ti–Se 1.4 per nm² at 2.67 Å, Ge–Sn 6.9 per nm² at 2.94–3.00 Å, Ti–Sn 2.8 per nm² at 2.94–3.00 Å", "structure": {"cell_A": [[-1.509, 6.057, 0.0], [-11.998, 0.0, 0.0], [0.0, 0.0, 48.0]], "symbols": "Sn Se Se Sn Sn Se Se Sn Sn Se Se Sn Sn Se Se Sn Sn Se Se Sn Sn Se Se Sn Sn Se Se Sn Sn Se Se Sn Sn Se Se Sn Sn Se Se Sn Sn Se Se Sn Sn Se Se Sn Sn Se Se Sn Sn Se Se Sn Sn Se Se Sn Sn Se Se Sn Ge Ge Ti Ti Ge Ge Ge Ge Ti Ti Ge Ge Ge Ge Ti Ti Ge Ge Ge Ge Ti Ti Ge Ge Ge Ge Ti Ti Ge Ge Ge Ge Ti Ti Ge Ge Ge Ge Ti Ti Ge Ge Ge Ge Ti Ti Ge Ge Ge Ge Ti Ti Ge Ge", "substrate_atoms": 64, "positions_from_the_learned_potential_A": [[-0.79, 0.57, 7.16], [-3.96, 0.82, 7.1], [-0.89, 3.26, 7.68], [-4.07, 3.4, 7.79], [-3.82, 0.02, 9.8], [-0.98, 0.23, 9.91], [-3.99, 2.63, 10.49], [-0.87, 2.95, 10.46], [-2.35, 5.31, 12.84], [-5.35, 5.55, 12.9], [-0.84, 1.88, 13.51], [-3.84, 2.11, 13.57], [-5.33, 4.57, 15.75], [-2.33, 4.81, 15.81], [-3.82, 1.13, 16.42], [-0.82, 1.37, 16.48], [-2.31, 3.83, 18.65], [-5.31, 4.06, 18.72], [-0.8, 0.39, 19.32], [-3.8, 0.63, 19.38], [-5.29, 3.08, 21.56], [-2.29, 3.32, 21.62], [-5.29, 5.71, 22.23], [-2.29, 5.94, 22.29], [-2.24, 2.35, 24.41], [-5.11, 2.56, 24.69], [-2.13, 4.99, 25.09], [-5.43, 5.22, 25.04], [-4.87, 1.56, 27.42], [-2.19, 1.73, 27.32], [-5.12, 3.9, 28.75], [-2.14, 4.44, 27.87], [-6.79, 0.57, 7.16], [-9.96, 0.82, 7.1], [-6.89, 3.26, 7.68], [-10.07, 3.4, 7.79], [-9.81, 0.02, 9.8], [-6.98, 0.23, 9.91], [-9.99, 2.63, 10.49], [-6.87, 2.95, 10.46], [-8.35, 5.31, 12.84], [-11.35, 5.55, 12.9], [-6.84, 1.88, 13.51], [-9.84, 2.11, 13.57], [-11.33, 4.57, 15.75], [-8.33, 4.81, 15.81], [-9.82, 1.13, 16.42], [-6.82, 1.37, 16.48], [-8.31, 3.83, 18.65], [-11.31, 4.06, 18.72], [-6.8, 0.39, 19.32], [-9.8, 0.63, 19.38], [-11.29, 3.08, 21.56], [-8.29, 3.32, 21.62], [-11.29, 5.71, 22.23], [-8.29, 5.94, 22.29], [-8.41, 2.42, 24.45], [-11.16, 2.66, 24.48], [-8.16, 5.03, 25.04], [-11.33, 5.3, 25.09], [-10.89, 1.48, 28.25], [-8.24, 2.04, 27.67], [-11.38, 4.19, 27.85], [-8.62, 5.55, 28.34], [-6.5, 0.51, 40.9], [-7.56, 4.0, 40.24], [-5.63, 5.74, 39.83], [-5.62, 2.54, 38.94], [-6.59, 0.1, 38.45], [-3.63, 0.96, 37.63], [-6.11, 4.58, 37.3], [-6.14, 1.39, 36.28], [-8.62, 5.0, 36.0], [-5.69, 5.79, 35.01], [-6.66, 3.42, 34.61], [-6.71, 0.15, 33.73], [-4.69, 1.68, 33.3], [-6.17, 4.61, 32.14], [-2.68, 0.21, 32.12], [-8.76, 4.99, 31.21], [-5.43, 0.7, 30.66], [-7.36, 3.18, 29.74], [-3.51, 4.55, 40.9], [-3.05, 1.98, 40.24], [-1.12, 3.72, 39.83], [-1.12, 0.52, 38.94], [-3.6, 4.14, 38.45], [-12.64, 5.0, 37.63], [-1.61, 2.56, 37.3], [-3.14, 5.42, 36.28], [-4.12, 2.99, 36.0], [-1.18, 3.78, 35.03], [-2.2, 1.38, 34.72], [-3.8, 4.2, 33.69], [-1.73, 5.79, 33.41], [-1.69, 2.62, 32.55], [-11.74, 4.25, 32.25], [-4.2, 2.93, 31.07], [-2.28, 4.67, 30.8], [-1.85, 1.95, 30.07], [-11.01, 2.53, 40.9], [-12.06, 6.02, 40.24], [-8.62, 1.7, 39.83], [-10.12, 4.56, 38.94], [-11.1, 2.12, 38.45], [-8.13, 2.98, 37.63], [-9.1, 0.54, 37.3], [-10.64, 3.4, 36.28], [-11.61, 0.97, 36.0], [-8.67, 1.76, 35.03], [-11.17, 5.44, 34.69], [-11.2, 2.16, 33.74], [-9.19, 3.76, 33.41], [-9.19, 0.62, 32.4], [-7.2, 2.21, 32.18], [-11.66, 0.9, 31.16], [-9.98, 2.76, 30.82], [-11.04, 5.52, 30.0]], "relaxed_positions_A": [[-0.79, 0.57, 7.16], [-3.96, 0.82, 7.1], [-0.89, 3.26, 7.68], [-4.07, 3.4, 7.79], [-3.82, 0.02, 9.8], [-0.98, 0.23, 9.91], [-3.99, 2.63, 10.49], [-0.87, 2.95, 10.46], [-2.35, 5.31, 12.84], [-5.35, 5.55, 12.9], [-0.84, 1.88, 13.51], [-3.84, 2.11, 13.57], [-5.33, 4.57, 15.75], [-2.33, 4.81, 15.81], [-3.82, 1.13, 16.42], [-0.82, 1.37, 16.48], [-2.31, 3.83, 18.65], [-5.31, 4.06, 18.72], [-0.8, 0.39, 19.32], [-3.8, 0.63, 19.38], [-5.29, 3.08, 21.56], [-2.29, 3.32, 21.62], [-5.29, 5.71, 22.23], [-2.29, 5.94, 22.29], [-2.31, 2.35, 24.41], [-5.18, 2.54, 24.62], [-2.2, 4.98, 25.07], [-5.44, 5.18, 25.04], [-4.87, 1.57, 27.63], [-2.2, 1.79, 27.37], [-5.09, 3.99, 28.77], [-2.18, 4.55, 27.88], [-6.79, 0.57, 7.16], [-9.96, 0.82, 7.1], [-6.89, 3.26, 7.68], [-10.07, 3.4, 7.79], [-9.81, 0.02, 9.8], [-6.98, 0.23, 9.91], [-9.99, 2.63, 10.49], [-6.87, 2.95, 10.46], [-8.35, 5.31, 12.84], [-11.35, 5.55, 12.9], [-6.84, 1.88, 13.51], [-9.84, 2.11, 13.57], [-11.33, 4.57, 15.75], [-8.33, 4.81, 15.81], [-9.82, 1.13, 16.42], [-6.82, 1.37, 16.48], [-8.31, 3.83, 18.65], [-11.31, 4.06, 18.72], [-6.8, 0.39, 19.32], [-9.8, 0.63, 19.38], [-11.29, 3.08, 21.56], [-8.29, 3.32, 21.62], [-11.29, 5.71, 22.23], [-8.29, 5.94, 22.29], [-8.42, 2.42, 24.46], [-11.22, 2.62, 24.45], [-8.22, 5.03, 25.02], [-11.34, 5.25, 25.09], [-10.92, 1.47, 28.33], [-8.27, 2.04, 27.69], [-11.4, 4.16, 27.83], [-8.65, 5.48, 28.32], [-6.51, 0.5, 40.92], [-7.57, 3.98, 40.26], [-5.64, 5.72, 39.85], [-5.63, 2.52, 38.96], [-6.61, 0.08, 38.46], [-3.64, 0.95, 37.65], [-6.12, 4.56, 37.32], [-6.15, 1.37, 36.3], [-8.63, 4.99, 36.02], [-5.7, 5.81, 35.01], [-6.66, 3.41, 34.63], [-6.68, 0.12, 33.73], [-4.7, 1.71, 33.33], [-6.18, 4.6, 32.15], [-2.67, 0.21, 32.1], [-8.77, 5.02, 31.22], [-5.38, 0.68, 30.65], [-7.41, 3.18, 29.78], [-3.52, 4.54, 40.92], [-3.06, 1.96, 40.26], [-1.13, 3.7, 39.85], [-1.13, 0.5, 38.96], [-3.61, 4.12, 38.46], [-12.65, 4.99, 37.65], [-1.62, 2.54, 37.32], [-3.15, 5.41, 36.3], [-4.13, 2.97, 36.02], [-1.19, 3.78, 35.03], [-2.2, 1.37, 34.73], [-3.79, 4.19, 33.72], [-1.74, 5.78, 33.43], [-1.71, 2.61, 32.54], [-11.76, 4.24, 32.27], [-4.21, 2.93, 31.06], [-2.19, 4.59, 30.81], [-1.81, 1.94, 30.03], [-11.02, 2.52, 40.92], [-12.07, 6.0, 40.26], [-8.63, 1.68, 39.85], [-10.13, 4.54, 38.96], [-11.11, 2.1, 38.46], [-8.14, 2.97, 37.65], [-9.11, 0.52, 37.32], [-10.65, 3.39, 36.3], [-11.62, 0.95, 36.02], [-8.67, 1.76, 35.03], [-11.17, 5.43, 34.7], [-11.21, 2.14, 33.75], [-9.22, 3.77, 33.44], [-9.19, 0.61, 32.38], [-7.21, 2.2, 32.19], [-11.68, 0.91, 31.18], [-9.94, 2.75, 30.85], [-11.05, 5.47, 30.01]], "largest_force_eV_per_A": 0.045}, "notes_on_the_results": {"warnings": ["The Fermi level has reached r²SCAN's own conduction band, whose carriers hold it back, so the barriers are less sure. The edges are read just behind the relaxed atoms.", "The crystals have begun to react or mix, and the values include that. These atoms have lost at least half of their shortest bonds to their own crystal, and are bonded to the other: 1 Se of SnSe (from Sn to Ge)."]}, "run_times": ["structure search with the learned potential PET-MAD and D3 (118 atoms): 236 s on 16 vCPUs (AMD EPYC).", "r²SCAN+rVV10 potentials and edges of a bulk crystal in our DFT code (4 atoms): 6 s on 16 vCPUs (AMD EPYC).", "HSE06 band edges of a bulk crystal in our DFT code (4 atoms): 9 s on 16 vCPUs (AMD EPYC).", "r²SCAN+rVV10 relaxation of a slab in our DFT code, 3 runs (54 to 118 atoms): 281 to 787 s each on 16 vCPUs (Intel Xeon).", "r²SCAN+rVV10 single point of a slab in our DFT code (118 atoms): 189 s on 60 vCPUs (AMD EPYC).", "r²SCAN+rVV10 single point of a slab in our DFT code, 2 runs (54 to 64 atoms): 80 to 359 s each on 16 vCPUs (Intel Xeon)."]}